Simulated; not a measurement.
{"property": "how strain changes a point defect's energies", "host": "α-quartz", "formula": "SiO2", "defect": "a vacancy of O", "symbol": "v_O", "method": "Plane-wave PAW DFT in our DFT code, in a supercell of 144 sites with one k-point away from Γ, Gaussian smearing of 0.01 eV and no symmetry, at 0 K and without vibrations, dispersion or spin–orbit coupling. Each charge starts from its own lowest site, structure and spin, which a search of many sites, rebonded shapes and random moves had found in r²SCAN and HSE06, without strain and with an older build. HSE06 relaxed the atoms to 0.005 eV/Å without strain, and to 0.01 at each strain of the series. DD-r²SCAN and r²SCAN each moved the atoms again, without strain. Each method has its own lattice and elastic constants, and its cutoff's middle is 510 eV in HSE06, 570 eV in DD-r²SCAN and 570 eV in r²SCAN. DD-r²SCAN is a dielectric-dependent global hybrid on r²SCAN, whose 41.7% of exact exchange is the inverse of r²SCAN's optical permittivity. G₀W₀ gives only the slope of the host's gap, on r²SCAN's orbitals and lattice and among 4×4×2 k-points, and warned that its gap or screening isn't converged. Each relaxed cell was searched for lower electronic states. A strained one starts from the unstrained structure and magnetic order, so another form may come lower under strain. Dipoles come from the stress less the perfect supercell's, averaged over the defect's own symmetry. Charged formation energies have Kumagai and Oba's correction, with r²SCAN's static permittivity and its slope in the strain. Their dipoles take the band edge's own slope, in place of the program's estimated offset.", "known_error": "Against measurements, and as a share of their mean size, HSE06 missed the volumes of 12 dopants in Si, Ge, GaAs and diamond by 20% on average, the pressure shifts of 16 levels in Si, Ge, GaAs and InP by 19%, and the traceless dipoles of 6 defects in Si and diamond by 26%, with every clear sign right. Most of those levels' shifts are largely the band's own. No other host was checked, and so no oxide or nitride.", "definitions": "Strain and stress are positive in tension. The conventional cell's a lies along x and its b in the plane of x and y, and tensors are listed as xx, yy, zz, yz, xz and xy. The elastic dipole is minus the formation energy's slope in the strain, with the atoms' chemical potentials fixed. The relaxation volume is that energy's slope in the pressure, where 1 Å³ is 6.24 meV/GPa. It's the crystal's change of volume at a fixed number of sites. An atom's listed neighbours are only its nearest, and may leave out bonds that are over about a tenth longer. So these volumes and the series leave out the new site that a vacancy's atom may take elsewhere, which its formation volume and enthalpy would include. A charged defect's values depend on where its electrons go, and have the Fermi level tied to the valence band's top unless they name the conduction band. Where a strain splits either edge, dipoles and slopes take its mean, while the series takes the highest valence state and the lowest conduction one. Under biaxial strain the crystal is a film on the named plane with a free face, and under uniaxial stress a bar along the named direction with free sides, both by linear elasticity. Slopes are for the printed orientation under each equivalent plane or direction. The series takes at each sign the one that lowers the energy most, as if the defect could turn. Each charge is oriented and turned by itself, so the difference of two charges' printed slopes needn't be a level's. The values hold only for the printed form and its copies under the host's symmetry. Any form on an unlike site or along an unlike bond wasn't strained, though it can lie close in energy and have slopes of the other sign.", "notes": ["In this host relaxation volumes, and the slopes that follow from them, can depend on the supercell's size. In r²SCAN a larger supercell changed 5 of 14 tested states' relaxation volumes in this host by 12 to 26%.", "A charged state's volume from the pressure series' energies is rough in this host. A level that involves a strongly relaxed state can depend on the cell. ", "By the search it can also take the charge -1, at which it wasn't strained."], "host_crystal": {"space_group": "P3_221", "a_b_c_Å": {"HSE06": [4.982, 4.982, 5.467], "DD-r²SCAN": [4.904, 4.904, 5.392], "r²SCAN": [4.919, 4.919, 5.416]}, "volume_per_atom_Å3": {"HSE06": 13.06, "DD-r²SCAN": 12.48, "r²SCAN": 12.61}, "bulk_modulus_GPa": {"HSE06": 32, "DD-r²SCAN": 36, "r²SCAN": 38}, "elastic_constants_in_HSE06_GPa": {"C11": 87, "C12": -3, "C13": 7, "C14": 20, "C24": -20, "C33": 94, "C44": 55, "C56": 20, "C66": 45}, "band_gap_eV": {"HSE06": 7.7, "DD-r²SCAN": 10.63, "r²SCAN": 6.61}, "gap_under_pressure_meV_per_GPa": {"HSE06": 105.0, "DD-r²SCAN": 129.0, "r²SCAN": 93.1, "G₀W₀": 77.2}, "dipole_to_add_per_unit_charge_for_the_conduction_band_in_HSE06_eV": [3.5, 3.5, 3.0, 0.0, 0.0, 0.0]}, "states": [{"charge": 2, "net_spin_μB": 0, "structure_in_HSE06": {"point_group_within_0.1_Å": "1", "in_words": "One Si lies between the sites, with 3 O at 1.58 to 1.60 Å and 1 O at 1.81 Å. A site of O, which in the perfect crystal has 2 neighbours at a mean 1.61 Å, is empty, with 1 Si at 2.27 Å from its middle. A site of Si, which in the perfect crystal has 4 neighbours at a mean 1.61 Å, is empty, with 3 O at 1.74 to 1.86 Å from its middle. The host's other largest moves are Si by 0.66 Å, O by 0.52 Å, O by 0.52 Å and O by 0.51 Å.", "nearest_atoms_Å": ["Si -0.92 0.66 -1.00", "O -1.27 1.25 0.42", "O 0.59 0.90 -1.44", "O -1.27 -0.88 -1.10", "O -1.87 1.61 -2.21", "Si 1.48 -2.70 1.98", "O 2.79 -2.27 2.69", "O -1.96 3.40 -4.17"]}, "Bader_charges_and_volumes_in_HSE06": "Si +3.33 e and 2.9 Å³; the perfect host's O -1.68 e and 18.2 Å³; the perfect host's Si +3.35 e and 2.7 Å³", "elastic_dipole_eV": {"HSE06": [-2.6, 0.6, -0.6, 2.0, -1.6, 0.5], "DD-r²SCAN": [-2.6, 0.3, 0.0, 2.6, -1.0, 1.3], "r²SCAN": [-2.7, 0.2, 0.4, 2.8, -0.7, 1.7]}, "relaxation_volume_Å3": {"HSE06": -4.4, "DD-r²SCAN": -3.7, "r²SCAN": -3.3}, "relaxation_volume_with_the_Fermi_level_at_the_conduction_band_Å3": {"HSE06": 29.3, "DD-r²SCAN": 37.6, "r²SCAN": 26.5}, "slopes_of_the_formation_energy": {"meV_per_%_of_biaxial_strain": {"(0 0 1)": {"HSE06": 19, "DD-r²SCAN": 23, "r²SCAN": 26}}, "meV_per_%_of_strain_under_uniaxial_stress": {"[1 0 0]": {"HSE06": 33, "DD-r²SCAN": 37, "r²SCAN": 37}, "[1 1 0]": {"HSE06": -12, "DD-r²SCAN": -21, "r²SCAN": -22}, "[0 1 0]": {"HSE06": 6, "DD-r²SCAN": 13, "r²SCAN": 17}}}}, {"charge": 0, "net_spin_μB": 0, "structure_in_HSE06": {"point_group_within_0.1_Å": "1", "in_words": "A site of O, which in the perfect crystal has 2 neighbours at a mean 1.61 Å, is empty, with 1 Si at 1.21 Å and 1 Si at 1.37 Å from its middle. The host's other largest moves are O by 0.55 Å, Si by 0.41 Å and O by 0.32 Å.", "nearest_atoms_Å": ["Si -0.67 -0.38 0.97", "Si 0.41 1.27 -0.47", "O -1.55 -1.44 0.12", "O -2.42 -3.97 0.22"]}, "elastic_dipole_eV": {"HSE06": [1.1, -5.3, -2.7, 4.6, 0.6, -2.5], "DD-r²SCAN": [1.1, -5.1, -2.8, 5.1, 0.4, -2.0], "r²SCAN": [1.0, -4.5, -2.6, 5.0, 0.5, -1.7]}, "relaxation_volume_Å3": {"HSE06": -11.5, "DD-r²SCAN": -9.9, "r²SCAN": -8.4}, "slopes_of_the_formation_energy": {"meV_per_%_of_biaxial_strain": {"(0 0 1)": {"HSE06": 38, "DD-r²SCAN": 35, "r²SCAN": 29}}, "meV_per_%_of_strain_under_uniaxial_stress": {"[1 0 0], [0 1 0]": {"HSE06": 2, "DD-r²SCAN": 1, "r²SCAN": -1}, "[1 1 0]": {"HSE06": 51, "DD-r²SCAN": 44, "r²SCAN": 38}}}}], "levels": [{"transition": "(+2/0)", "above_the_valence_band_eV": {"HSE06": 2.5, "DD-r²SCAN": 4.2, "r²SCAN": 1.63}, "growth_of_its_distance_from_the_valence_band_meV_per_GPa": {"HSE06": -22, "DD-r²SCAN": -19, "r²SCAN": -16}, "growth_of_its_distance_from_the_conduction_band_meV_per_GPa": {"HSE06": 127, "DD-r²SCAN": 148, "r²SCAN": 109}}], "agreement_of_the_methods": "Each of the defect's volumes and slopes has 3 methods. Of the 11 that aren't close to zero, they agree on every sign, and their range is a median 26% of the largest size. They agree on the order of the charges' volumes. With r²SCAN in VASP at 600 eV, on the same lattice, elastic constants and k-points, the relaxation volume of the charge 0 is -8.4 Å³ against -8.4, which differs by 1% of the host's volume per atom. Its dipole's components change by up to 0.1 eV and its principal values by 0.1, of at most 8.9. That repeat's volume is rough in this host. ", "series_in_HSE06": {"hydrostatic_pressure": {"volume_change_%": [-1.5, 0.0, 1.5], "pressure_GPa": [0.52, 0.0, -0.45], "band_gap_eV": [7.754, 7.702, 7.649], "charge_+2": {"change_in_formation_energy_meV": [-10, 0, 13], "the_same_at_the_conduction_band_meV": [94, 0, -93], "mean_distance_from_an_empty_site_of_O_to_its_neighbours_less_any_that_has_left_its_site_Å": [2.247, 2.271, 2.305]}, "charge_0": {"change_in_formation_energy_meV": [-34, 0, 36], "mean_distance_from_an_empty_site_of_O_to_its_neighbours_Å": [1.3, 1.293, 1.287]}, "(+2/0)_above_the_valence_band_eV": [2.49, 2.503, 2.514]}, "biaxial_strain_on_(0 0 1)": {"strain_%": [-2.0, -1.0, 0.0, 1.0, 2.0], "stress_GPa": [-1.82, -0.88, 0.0, 0.78, 1.53], "volume_change_per_unit_strain": 1.85, "band_gap_eV": [7.834, 7.768, 7.702, 7.633, 7.55], "rise_of_the_valence_top_beyond_its_mean_slope_meV": [-1, -1, 0, 4, 21], "charge_+2": {"change_in_formation_energy_meV": [-55, -20, 0, 16, 53], "the_same_at_the_conduction_band_meV": [208, 111, 0, -123, -252], "mean_distance_from_an_empty_site_of_O_to_its_neighbours_less_any_that_has_left_its_site_Å": [2.237, 2.247, 2.271, 2.311, 2.341]}, "charge_0": {"change_in_formation_energy_meV": [-74, -38, 0, 41, 87], "mean_distance_from_an_empty_site_of_O_to_its_neighbours_Å": [1.311, 1.302, 1.293, 1.286, 1.279]}, "(+2/0)_above_the_valence_band_eV": [2.493, 2.494, 2.503, 2.515, 2.519]}, "uniaxial_stress_along_[1 0 0]_unless_another_is_named": {"strain_%": [-1.0, 0.0, 1.0], "stress_GPa": [-0.8, 0.0, 0.8], "volume_change_per_unit_strain": 0.89, "band_gap_eV": [7.733, 7.702, 7.657], "rise_of_the_valence_top_beyond_its_mean_slope_meV": [0, 0, 13], "charge_+2": {"direction": ["[1 0 0]", null, "[1 1 0]"], "change_in_formation_energy_meV": [-30, 0, 13], "the_same_at_the_conduction_band_meV": [31, 0, -77], "mean_distance_from_an_empty_site_of_O_to_its_neighbours_less_any_that_has_left_its_site_Å": [2.259, 2.271, 2.278]}, "charge_0": {"direction": ["[1 1 0]", null, "[1 0 0]"], "change_in_formation_energy_meV": [-47, 0, 2], "mean_distance_from_an_empty_site_of_O_to_its_neighbours_Å": [1.302, 1.293, 1.293]}, "(+2/0)_above_the_valence_band_eV": [2.494, 2.503, 2.497]}}, "run_times": ["HSE06 relaxation and search for lower states of the perfect supercell, in our DFT code (144 atoms): 24 s on one H200.", "HSE06 relaxation and search for lower states, in our DFT code, 2 runs (143 atoms): 29 to 33 s each on one H200.", "HSE06 relaxations and searches for lower states under strain of the perfect supercell, in our DFT code, 2 runs (144 atoms): 36 to 37 s each on one H100.", "HSE06 relaxations and searches for lower states under strain of the perfect supercell, in our DFT code, 2 runs (144 atoms): 39 to 68 s each on one H200.", "HSE06 relaxations and searches for lower states under strain, in our DFT code (143 atoms): 156 s on one H200.", "HSE06 relaxations and searches for lower states under strain, in our DFT code (143 atoms): 147 s on one H100.", "DD-r²SCAN relaxation and search for lower states of the perfect supercell, in our DFT code (144 atoms): 47 s on one H200.", "DD-r²SCAN relaxation and search for lower states, in our DFT code, 2 runs (143 atoms): 38 to 50 s each on one H200.", "r²SCAN relaxation and search for lower states of the perfect supercell, in our DFT code (144 atoms): 97 s on 8 vCPUs (AMD EPYC).", "r²SCAN relaxation and search for lower states, in our DFT code, 2 runs (143 atoms): 75 to 83 s each on 8 vCPUs (AMD EPYC)."]}